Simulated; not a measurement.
{"formula": "Ag3Mg2P5O16", "space_group": "P2/c", "property": "band gap", "method": {"name": "HSE06, without phonons or spin–orbit coupling, but for the values that name the coupling", "program": "dft", "known_error": "In our tests on crystals other than halides to which it gave 4 to 6 eV, HSE06 missed 14 measured band gaps by 0.4 eV on average, nearly always too narrow, and 28 edges of absorption by as much, either way."}, "notes": ["Coordinates of k are in the reciprocal axes of the conventional cell."], "values": {"band_gap_eV": 4.45, "gap_type": "indirect", "valence_top_at": "zone-boundary point k = (0.5, 0, 0)", "conduction_bottom_at": "Γ", "least_direct_gap_eV": 4.64, "least_direct_gap_at": "Γ", "band_gap_with_spin_orbit_eV": 4.41}, "structure": {"cell": {"a": 5.227, "b": 6.905, "c": 18.795, "beta": 89.59}, "sites": [["Ag", "2e", 0, 0.0143, 0.25], ["Ag", "4g", 0.248, 0.3431, 0.4683], ["Mg", "4g", 0.236, 0.1802, 0.908], ["P", "2f", 0.5, 0.7323, 0.25], ["P", "4g", 0.2543, 0.4738, 0.6311], ["P", "4g", 0.2648, 0.1212, 0.0833], ["O", "4g", 0.0152, 0.4251, 0.8875], ["O", "4g", 0.0831, 0.0186, 0.6195], ["O", "4g", 0.1619, 0.21, 0.015], ["O", "4g", 0.2814, 0.3003, 0.1412], ["O", "4g", 0.3067, 0.4107, 0.7115], ["O", "4g", 0.3469, 0.1563, 0.803], ["O", "4g", 0.4621, 0.0541, 0.4247], ["O", "4g", 0.4618, 0.3943, 0.5832]], "relaxed_in": "r²SCAN", "starting_structure": "a guess, made by putting other elements into another crystal's structure, and relaxing or resizing it with learned potentials"}, "ground_state": {"method": "r²SCAN", "program": "dft", "energy_above_hull_meV_per_atom": 3, "band_gap_eV": 3.09, "magnetic_order": "none"}, "notes_on_the_results": {"notes": ["The gap with spin–orbit coupling is HSE06's, less the 0.04 eV that the coupling takes from the gap in r²SCAN on this structure."]}, "run_times": {"this_property": ["HSE06 single point with band energies (52 atoms, 12 k-points, bands at 6 k-points): 42 s on 32 vCPUs (AMD EPYC).", "r²SCAN+SOC single point with band energies (52 atoms, 16 k-points, with a search for the band edges over many further k-points): 40 s on 16 vCPUs (AMD EPYC).", "Together these used 33 vCPU-minutes.", "Of these, the runs added for a study of the band edges with spin–orbit coupling (methods run: r²SCAN+SOC) used 11 vCPU-minutes.", "A calculation may also rest on runs that weren't added for it."]}}